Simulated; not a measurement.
{"subject": "Diffusion of N as an interstitial along the coincidence interface of B20 CoSi(001) with Ti-terminated TiN(111)", "series": ["Interstitials diffusing along the coincidence interface of B20 CoSi(001) with Ti-terminated TiN(111), in which the moving element changes", "Diffusion of N as an interstitial along interfaces of CoSi (B20), in which the liner or cap changes"], "method": "Plane-wave PAW r²SCAN, at a cutoff of 510 eV, with no spin–orbit coupling, zero-point energy, tunnelling or entropy. The periodic cell has 249 sites and one defect, 8.8 Å from its images. Its size is fixed, as are the atoms at its second interface, 13.7 Å away through the CoSi and 9.4 Å on the other side. The perfect crystal's cell has 128 sites, and meshes that are about as dense. A learned potential proposed the defect's forms and the hops between them, some of several atoms at once, from 4.5 Å into the CoSi, where heights are negative, to 1.0 Å beyond the interface. The guest wasn't tried on the sites of the TiN or inside that, where it may lie lower. An optimiser of ours then relaxed on r²SCAN's forces the forms that might be lowest, and the forms and saddles of the lowest routes, aiming at 0.03 eV/Å, on 3 k-points and with a Gaussian smearing of 0.25 eV. Those runs had no spin. For some lesser hop it found only a path that stays under the route's top, and no saddle. Hops in which atoms pass from site to site in a ring round the cell, or that take an antisite about half its width from the rest of the defect, were left out. Each relaxed hop was traced from end to end, in steps that move no atom by more than about 1 Å, so a short one may have no points but its ends and its top. No frequencies were calculated. Each energy is a single point on 22 k-points, with a search for lower electronic states, extrapolated from a smearing of 0.15 eV. There the program solves a few k-points and interpolates to the rest, and the search's trials take a coarser mesh. The other methods are such single points on r²SCAN's deciding structures, on 22 k-points, scaled to their own volume of CoSi: PBEsol (480 eV, lengths × 1.0007) and RPBE (480 eV, lengths × 1.0174). Lengths, charges and moments are r²SCAN's. A route is a chain of hops that carries N on without end, at least partly along the named direction, and its migration barrier is its highest point over that defect's lowest form. Each migration barrier counts from the lowest state in its own cell, so where the interface binds the mover it can have a higher one than the crystal and still carry more.", "known_errors": "In random cases without a gap, a second search, twice as hard and on another potential, changed the easiest direction's value by 0.03 eV on average (2% of the mean value), and by over 0.1 eV in 4 of 32, and the other direction's by 0.02 eV on average (1% of the mean value), and by over 0.1 eV in 3 of 32. In tests, mostly of metals' grain boundaries, a new search in a cell of about twice the area changed the easiest direction's value by 0.15 eV on average (8% of the mean value), and by over 0.1 eV in 7 of 12, and the other direction's by 0.13 eV on average (6% of the mean value), and by over 0.1 eV in 3 of 11. One ordered boundary or interface at 0 K isn't a real one, which is more disordered and has many routes.", "lab_check": "This sort missed its lab check, of activation energies along wires' interfaces. Differences between liners or caps were off by 0.39 eV, or 128% of their measured size. Real liners and caps are often amorphous, and ours are crystals.", "clean_interface": {"method": "r²SCAN", "surface_cells_of_wire_and_partner": [6, 15], "angle_between_their_shortest_lattice_vectors_deg": 0.0, "wire_strain_percent": 0, "partner_principal_strains_percent": [1.5, -2.4], "wire_thickness_A": 13.7, "partner_thickness_A": 9.4, "wire_atoms_in_a_full_layer": 24, "wire_atoms_added_at_the_interface": 0, "wires_outer_layers": [{"atoms": 24, "spacing_from_the_partners_first_layer_A": 2.4}], "pairs_across_the_interface": {"Co-N": {"shortest_A": 3.25}, "Co-Ti": {"shortest_A": 2.31, "within_3.43_A": {"pairs_per_nm2": 25.2, "mean_A": 2.88}}, "Si-N": {"shortest_A": 3.25}, "Si-Ti": {"shortest_A": 2.39, "within_3.25_A": {"pairs_per_nm2": 22.6, "mean_A": 2.79}}}, "work_of_separation_J_m2": 3.92, "work_of_parting_one_layer_within_the_wire_J_m2": 3.14, "doubts": ["Some of these results are doubtful; see the notes after them."], "found_by": "learned potentials' searches over translations and the number of the wire's formula units, with the lowest forms relaxed in r²SCAN. The orientation and termination were chosen, and the interface was kept sharp.", "notes_on_the_results": {"doubts": ["It has an electronic state 0.20 eV a cell below the one in which it was relaxed."]}}, "doubts": ["Some of these results are doubtful; see the notes after them."], "in_the_perfect_crystal": [{"defect": "N as an interstitial", "searched": {"PET-MAD": {"starts": 27, "forms": 2, "paths": 32}, "r²SCAN": {"forms": 2, "paths": 2}}, "forms": [{"form": "A", "N": {"neighbours_A": {"Si": [1.69, 1.7], "Co": [1.8, 1.98, 2.07]}, "next_atom_beyond_those_A": 2.69, "Voronoi_volume_A3": 7.5, "Bader_charge_e": -2.02, "moment_muB": 0.01}, "over_the_lowest_form_eV": {"r²SCAN": 0.0}}, {"form": "B", "N": {"neighbours_A": {"Si": [1.87, 1.87, 1.87], "Co": [1.91, 1.91, 1.91]}, "next_atom_beyond_those_A": 2.75, "Voronoi_volume_A3": 6.8, "Bader_charge_e": -2.11, "moment_muB": 0.08}, "over_the_lowest_form_eV": {"r²SCAN": 0.96}}], "main_hops": [{"hop": 1, "between_forms": ["A", "A"], "atoms_that_move_A": [["N", 1.71]], "N_at_the_top": {"neighbours_A": {"Si": [1.68, 1.81, 2.19], "Co": [1.77, 1.84]}, "next_atom_beyond_those_A": 2.78, "Voronoi_volume_A3": 7.6, "Bader_charge_e": -2.04}, "top_over_its_two_ends_eV": {"r²SCAN": [1.09, 1.09]}, "top_over_the_lowest_form_eV": {"r²SCAN": 1.09}}, {"hop": 2, "between_forms": ["A", "B"], "atoms_that_move_A": [["N", 1.51]], "N_at_the_top": {"neighbours_A": {"Si": [1.73, 1.82, 2.1], "Co": [1.84, 1.92, 2.24]}, "next_atom_beyond_those_A": 2.69, "Voronoi_volume_A3": 7.1, "Bader_charge_e": -2.02, "moment_muB": 0.02}, "top_over_its_two_ends_eV": {"r²SCAN": [1.09, 0.13]}, "top_over_the_lowest_form_eV": {"r²SCAN": 1.09}}], "lowest_route_in_any_direction": {"hops_in_a_repeat": 6, "repeat_A": 4.38, "highest_hop": 2, "migration_barrier_eV": {"r²SCAN": 1.09, "PBEsol": 0.98, "RPBE": 0.94}}}], "at_the_interface": [{"defect": "N as an interstitial", "searched": {"PET-MAD": {"starts": 224, "forms": 72, "paths": 236}, "r²SCAN": {"forms": 20, "paths": 17, "further_tops_looked_at": 7}}, "forms": [{"form": "A", "N": {"height_A": 0.02, "neighbours_A": {"Si": [1.76], "Co": [1.86], "Ti": [1.94, 2.02, 2.03]}, "next_atom_beyond_those_A": 2.69, "Voronoi_volume_A3": 8.5, "Bader_charge_e": -1.91, "moment_muB": 0.0}, "over_the_lowest_form_eV": {"r²SCAN": 0.0}}, {"form": "B", "N": {"height_A": -0.06, "neighbours_A": {"Si": [1.75], "Ti": [1.97, 2.02, 2.08], "Co": [2.0]}, "next_atom_beyond_those_A": 2.78, "Voronoi_volume_A3": 9.0, "Bader_charge_e": -1.91, "moment_muB": 0.01}, "over_the_lowest_form_eV": {"r²SCAN": 0.03}}, {"form": "C", "N": {"height_A": -0.09, "neighbours_A": {"Co": [1.84, 1.99], "Ti": [1.9, 2.08, 2.08]}, "next_atom_beyond_those_A": 2.44, "Voronoi_volume_A3": 8.9, "Bader_charge_e": -1.52, "moment_muB": 0.0}, "over_the_lowest_form_eV": {"r²SCAN": 0.03}}, {"form": "D", "N": {"height_A": -0.08, "neighbours_A": {"Si": [1.75], "Ti": [1.97, 2.01, 2.12], "Co": [1.97]}, "next_atom_beyond_those_A": 2.44, "Voronoi_volume_A3": 8.8, "Bader_charge_e": -1.9, "moment_muB": 0.01}, "over_the_lowest_form_eV": {"r²SCAN": 0.33}}, {"form": "E", "N": {"height_A": 0.03, "neighbours_A": {"Si": [1.73], "Co": [1.88], "Ti": [1.97, 2.01, 2.03]}, "next_atom_beyond_those_A": 2.37, "Voronoi_volume_A3": 8.6, "Bader_charge_e": -1.91, "moment_muB": 0.0}, "over_the_lowest_form_eV": {"r²SCAN": 0.44}}, {"form": "F", "N": {"height_A": -0.12, "neighbours_A": {"Co": [1.89, 1.94], "Si": [1.95], "Ti": [2.02, 2.03, 2.04]}, "next_atom_beyond_those_A": 2.83, "Voronoi_volume_A3": 8.0, "Bader_charge_e": -1.78, "moment_muB": -0.01}, "over_the_lowest_form_eV": {"r²SCAN": 0.57}}, {"form": "G", "N": {"height_A": -0.01, "neighbours_A": {"Si": [1.76], "Ti": [1.96, 1.97, 2.13], "Co": [2.0]}, "next_atom_beyond_those_A": 2.57, "Voronoi_volume_A3": 8.7, "Bader_charge_e": -1.88, "moment_muB": -0.0}, "over_the_lowest_form_eV": {"r²SCAN": 0.64}}, {"form": "H", "N": {"height_A": -0.19, "neighbours_A": {"Si": [1.84], "Co": [1.85, 1.97], "Ti": [1.93, 2.05]}, "next_atom_beyond_those_A": 2.45, "Voronoi_volume_A3": 8.2, "Bader_charge_e": -1.81, "moment_muB": -0.01}, "over_the_lowest_form_eV": {"r²SCAN": 0.93}}, {"form": "I", "N": {"height_A": -0.18, "neighbours_A": {"Co": [1.87, 1.97], "Ti": [2.0, 2.01, 2.15], "Si": [2.03]}, "next_atom_beyond_those_A": 2.49, "Voronoi_volume_A3": 8.1, "Bader_charge_e": -1.67, "moment_muB": -0.0}, "over_the_lowest_form_eV": {"r²SCAN": 0.93}}, {"form": "J", "N": {"height_A": -0.02, "neighbours_A": {"Co": [1.78], "Ti": [1.88, 2.0, 2.11], "Si": [1.96], "N": [2.38]}, "next_atom_beyond_those_A": 2.9, "Voronoi_volume_A3": 8.9, "Bader_charge_e": -1.67, "moment_muB": 0.0}, "over_the_lowest_form_eV": {"r²SCAN": 0.97}}, {"form": "K", "N": {"height_A": -0.2, "neighbours_A": {"Si": [1.91, 1.97], "Co": [2.02], "Ti": [2.02, 2.06, 2.22]}, "next_atom_beyond_those_A": 2.53, "Voronoi_volume_A3": 8.6, "Bader_charge_e": -2.0, "moment_muB": 0.01}, "over_the_lowest_form_eV": {"r²SCAN": 1.02}}, {"form": "L", "N": {"height_A": -0.12, "neighbours_A": {"Co": [1.8, 2.13], "Si": [1.89], "Ti": [1.91, 2.13, 2.16]}, "next_atom_beyond_those_A": 2.5, "Voronoi_volume_A3": 8.2, "Bader_charge_e": -1.8, "moment_muB": 0.02}, "over_the_lowest_form_eV": {"r²SCAN": 1.02}}, {"form": "M", "N": {"height_A": 0.04, "neighbours_A": {"Si": [1.71], "Ti": [1.92, 2.05, 2.06], "Co": [1.97]}, "next_atom_beyond_those_A": 2.67, "Voronoi_volume_A3": 8.9, "Bader_charge_e": -1.92, "moment_muB": 0.0}, "over_the_lowest_form_eV": {"r²SCAN": 1.07}}], "main_hops": [{"hop": 1, "between_forms": ["B", "E"], "atoms_that_move_A": [["N", 1.67]], "N_at_the_top": {"height_A": 0.0, "neighbours_A": {"Si": [1.69], "Ti": [1.9, 1.96]}, "next_atom_beyond_those_A": 2.31, "Voronoi_volume_A3": 9.7, "Bader_charge_e": -1.87, "moment_muB": -0.0}, "top_over_its_two_ends_eV": {"r²SCAN": [1.28, 0.88]}, "top_over_the_lowest_form_eV": {"r²SCAN": 1.31}}, {"hop": 2, "between_forms": ["H", "L"], "atoms_that_move_A": [["N", 1.34]], "N_at_the_top": {"height_A": -0.1, "neighbours_A": {"Co": [1.84, 1.88], "Ti": [1.9, 1.96]}, "next_atom_beyond_those_A": 2.36, "Voronoi_volume_A3": 8.7, "Bader_charge_e": -1.45, "moment_muB": -0.0}, "top_over_its_two_ends_eV": {"r²SCAN": [0.52, 0.43]}, "top_over_the_lowest_form_eV": {"r²SCAN": 1.45}}, {"hop": 3, "between_forms": ["B", "I"], "atoms_that_move_A": [["N", 1.68]], "N_at_the_top": {"height_A": -0.3, "neighbours_A": {"Co": [1.87, 2.16], "Ti": [1.91, 2.02], "Si": [2.1]}, "next_atom_beyond_those_A": 2.51, "Voronoi_volume_A3": 8.9, "Bader_charge_e": -1.57, "moment_muB": 0.0}, "top_over_its_two_ends_eV": {"r²SCAN": [1.43, 0.54]}, "top_over_the_lowest_form_eV": {"r²SCAN": 1.46}}, {"hop": 4, "between_forms": ["F", "J"], "atoms_that_move_A": [["N", 1.75]], "N_at_the_top": {"height_A": -0.2, "neighbours_A": {"Co": [1.76], "Ti": [1.87, 2.09], "Si": [1.92]}, "next_atom_beyond_those_A": 2.32, "Voronoi_volume_A3": 9.2, "Bader_charge_e": -1.68, "moment_muB": -0.0}, "top_over_its_two_ends_eV": {"r²SCAN": [0.96, 0.56]}, "top_over_the_lowest_form_eV": {"r²SCAN": 1.53}}, {"hop": 5, "between_forms": ["K", "M"], "atoms_that_move_A": [["N", 1.65]], "N_at_the_top": {"height_A": -0.06, "neighbours_A": {"Si": [1.75], "Ti": [1.9, 2.06], "Co": [2.02]}, "next_atom_beyond_those_A": 2.41, "Voronoi_volume_A3": 9.2, "Bader_charge_e": -1.89, "moment_muB": 0.01}, "top_over_its_two_ends_eV": {"r²SCAN": [0.53, 0.47]}, "top_over_the_lowest_form_eV": {"r²SCAN": 1.54}}, {"hop": 6, "between_forms": ["I", "M"], "atoms_that_move_A": [["N", 1.59]], "N_at_the_top": {"height_A": -0.24, "neighbours_A": {"Si": [1.75], "Co": [1.89, 2.12], "Ti": [1.97, 2.03]}, "next_atom_beyond_those_A": 2.64, "Voronoi_volume_A3": 8.9, "Bader_charge_e": -1.84, "moment_muB": 0.01}, "top_over_its_two_ends_eV": {"r²SCAN": [0.64, 0.49]}, "top_over_the_lowest_form_eV": {"r²SCAN": 1.56}}, {"hop": 7, "between_forms": ["F", "D"], "atoms_that_move_A": [["N", 1.75]], "N_at_the_top": {"height_A": -0.16, "neighbours_A": {"Co": [1.85], "Ti": [1.88, 1.97], "Si": [2.18]}, "next_atom_beyond_those_A": 2.44, "Voronoi_volume_A3": 9.2, "Bader_charge_e": -1.5, "moment_muB": -0.02}, "top_over_its_two_ends_eV": {"r²SCAN": [1.11, 1.35]}, "top_over_the_lowest_form_eV": {"r²SCAN": 1.68}}, {"hop": 8, "between_forms": ["G", "D"], "atoms_that_move_A": [["N", 1.86]], "N_at_the_top": {"height_A": -0.27, "neighbours_A": {"Si": [1.89, 2.07], "Ti": [1.96, 2.13], "Co": [2.02]}, "next_atom_beyond_those_A": 2.57, "Voronoi_volume_A3": 9.1, "Bader_charge_e": -1.88, "moment_muB": 0.0}, "top_over_its_two_ends_eV": {"r²SCAN": [1.18, 1.49]}, "top_over_the_lowest_form_eV": {"r²SCAN": 1.82}}], "lowest_route_along_[100]": {"hops_in_a_repeat": 7, "repeat_A": {"[100]": 8.76, "[010]": 0.0}, "highest_hop": 6, "migration_barrier_eV": {"r²SCAN": 1.56, "PBEsol": 1.49, "RPBE": 1.39}}, "lowest_route_along_[010]": {"hops_in_a_repeat": 13, "repeat_A": {"[100]": 4.38, "[010]": 13.15}, "highest_hop": 8, "migration_barrier_eV": {"r²SCAN": 1.82, "PBEsol": 1.68, "RPBE": 1.64}}}], "result": {"in the perfect crystal": {"migration_barrier_eV": {"r²SCAN": 1.09, "PBEsol": 0.98, "RPBE": 0.94}}, "along [100]": {"migration_barrier_eV": {"r²SCAN": 1.56, "PBEsol": 1.49, "RPBE": 1.39}}, "along [010]": {"migration_barrier_eV": {"r²SCAN": 1.82, "PBEsol": 1.68, "RPBE": 1.64}}, "segregation_energy_eV_negative_if_bound": {"r²SCAN": -3.7, "PBEsol": -3.71, "RPBE": -3.43}, "easiest_top_over_the_lowest_state_in_the_perfect_crystal_eV": {"r²SCAN": -2.14, "PBEsol": -2.22, "RPBE": -2.04}, "easiest_direction_less_the_perfect_crystal_eV": {"r²SCAN": 0.47, "PBEsol": 0.51, "RPBE": 0.46}, "agreement": "The methods agree on the sign. In r²SCAN, PBEsol and RPBE the migration barrier is higher along the interface. They span 0.05 eV, or 10% of the largest.", "with_the_segregation_energy_counted": {"about": "That difference plus the segregation energy is the change in the activation energy of the flux that this defect carries, while it's dilute and in equilibrium with the perfect crystal. A strongly bound one soon fills its sites, and then gains less. Another defect may carry more.", "easiest_direction_less_the_perfect_crystal_eV": {"r²SCAN": -3.23, "PBEsol": -3.2, "RPBE": -2.97}, "agreement": "The methods agree on the sign. In r²SCAN, PBEsol and RPBE that flux has a lower activation energy along the interface. They span 0.26 eV, or 8% of the largest."}, "log10_rates": {"about": "The common logarithm of (kT/h) exp(−E/kT), per second, with that migration barrier as E. The prefactor is assumed, and entropies and correlation are left out, so it may be off by a few powers of ten. It's for a defect that is already there.", "at_100_C": {"easiest direction": {"r²SCAN": -8.2, "PBEsol": -7.2, "RPBE": -5.9, "spread": 2.3}, "perfect crystal": {"r²SCAN": -1.8, "PBEsol": -0.3, "RPBE": 0.2, "spread": 2.0}}, "at_400_C": {"easiest direction": {"r²SCAN": 1.5, "PBEsol": 2.0, "RPBE": 2.7, "spread": 1.2}, "perfect crystal": {"r²SCAN": 5.0, "PBEsol": 5.8, "RPBE": 6.1, "spread": 1.1}}}}, "structures": {"of": "N as an interstitial, at the interface, relaxed in r²SCAN", "cell_A": [[8.7644, 0.0, 0.0], [-4.3822, 13.1466, 0.0], [-0.7296, 0.1152, 23.0593]], "interface_at_z_A": 11.53, "symbols": "Co Co Co Co Co Co Si Si Si Si Si Si Si Si Si Si Si Si Co Co Co Co Co Co N N N N N N N N N N N N N N N Ti Ti Ti Ti Ti Ti Ti Ti Ti Ti Ti Ti Ti Ti Ti Co Co Co Co Co Co Si Si Si Si Si Si Si Si Si Si Si Si Co Co Co Co Co Co Co Co Co Co Co Co Si Si Si Si Si Si Si Si Si Si Si Si Co Co Co Co Co Co Co Co Co Co Co Co Si Si Si Si Si Si Si Si Si Si Si Si Co Co Co Co Co Co Co Co Co Co Co Co Si Si Si Si Si Si Si Si Si Si Si Si Co Co Co Co Co Co Co Co Co Co Co Co Si Si Si Si Si Si Si Si Si Si Si Si Co Co Co Co Co Co Ti Ti Ti Ti Ti Ti Ti Ti Ti Ti Ti Ti Ti Ti Ti N N N N N N N N N N N N N N N Ti Ti Ti Ti Ti Ti Ti Ti Ti Ti Ti Ti Ti Ti Ti N N N N N N N N N N N N N N N Ti Ti Ti Ti Ti Ti Ti Ti Ti Ti Ti Ti Ti Ti Ti N", "lowest_form_A": [[3.41, 12.78, 21.88], [-0.92, 4.05, 21.73], [-0.78, 8.61, 21.86], [-0.72, 12.82, 21.89], [3.56, 4.15, 21.72], [3.52, 8.7, 21.86], [2.47, 10.73, 22.03], [6.92, 1.78, 21.87], [-1.69, 6.35, 21.82], [-1.67, 10.73, 22.0], [2.73, 1.84, 21.8], [2.69, 6.47, 21.8], [-3.06, 12.84, 22.18], [1.31, 4.17, 22.2], [1.33, 8.51, 22.61], [1.31, 12.81, 22.71], [5.69, 4.06, 22.4], [-3.04, 8.52, 22.39], [-3.93, 10.73, 22.68], [0.44, 1.92, 22.49], [0.45, 6.37, 22.61], [0.4, 10.7, 22.89], [4.8, 1.92, 22.72], [4.85, 6.37, 22.59], [-1.47, 6.17, 18.58], [-0.01, 8.82, 18.67], [0.01, 3.61, 18.57], [1.44, 6.21, 18.6], [2.9, 8.77, 18.66], [1.45, 1.0, 18.62], [2.92, 3.53, 18.58], [4.36, 6.16, 18.62], [-2.94, 8.82, 18.68], [-1.48, 11.44, 18.7], [4.38, 0.95, 18.68], [5.82, 3.57, 18.63], [1.46, 11.47, 18.73], [7.29, 0.95, 18.64], [-4.36, 11.51, 18.67], [5.84, 5.3, 19.82], [-1.47, 7.9, 19.74], [-1.44, 2.77, 19.66], [-0.02, 5.35, 19.8], [1.44, 7.9, 19.91], [0.0, 0.12, 19.78], [1.45, 2.79, 19.82], [2.9, 5.27, 19.65], [4.34, 7.86, 19.83], [-2.95, 10.54, 19.85], [2.88, 0.1, 19.75], [4.37, 2.69, 19.84], [-0.01, 10.6, 19.94], [1.47, 13.24, 19.92], [2.97, 10.55, 19.71], [3.36, 9.66, 1.01], [7.76, 0.88, 0.94], [-1.03, 5.26, 0.84], [-1.06, 9.62, 0.97], [3.31, 0.84, 0.85], [3.34, 5.26, 0.8], [4.26, 11.88, 1.02], [-0.13, 3.11, 0.87], [-0.15, 7.5, 0.94], [-0.19, 11.89, 1.05], [4.19, 3.13, 0.88], [4.25, 7.52, 0.93], [-3.17, 9.7, 1.76], [1.21, 0.92, 1.69], [1.22, 5.29, 1.66], [1.21, 9.68, 1.86], [5.58, 0.93, 1.77], [5.59, 5.3, 1.66], [-2.3, 11.84, 1.86], [2.08, 3.06, 1.75], [2.1, 7.44, 1.8], [2.1, 11.84, 1.9], [6.49, 3.06, 1.77], [-2.3, 7.45, 1.8], [4.28, 12.78, 3.13], [-0.1, 3.99, 3.03], [-0.12, 8.36, 3.1], [-0.12, 12.77, 3.13], [4.27, 3.99, 3.02], [4.28, 8.37, 3.09], [3.42, 10.53, 3.2], [7.79, 1.76, 3.13], [-0.98, 6.12, 3.08], [-0.99, 10.52, 3.18], [3.39, 1.76, 3.11], [3.41, 6.13, 3.08], [-2.36, 12.72, 3.98], [2.03, 3.94, 3.88], [2.04, 8.33, 3.95], [2.03, 12.72, 4.0], [6.42, 3.95, 3.9], [-2.34, 8.33, 3.94], [-3.22, 10.58, 4.04], [1.16, 1.8, 3.98], [1.16, 6.18, 3.95], [1.16, 10.58, 4.04], [5.54, 1.8, 3.99], [5.54, 6.18, 3.94], [3.36, 9.67, 5.31], [7.74, 0.9, 5.29], [-1.02, 5.27, 5.22], [-1.03, 9.66, 5.31], [3.35, 0.89, 5.28], [3.36, 5.27, 5.21], [4.23, 11.9, 5.38], [-0.16, 3.12, 5.29], [-0.15, 7.51, 5.31], [-0.16, 11.9, 5.38], [4.22, 3.12, 5.27], [4.24, 7.52, 5.29], [-3.16, 9.73, 6.17], [1.2, 0.94, 6.16], [1.21, 5.32, 6.06], [1.22, 9.73, 6.17], [5.6, 0.94, 6.15], [5.61, 5.31, 6.06], [-2.3, 11.86, 6.25], [2.08, 3.06, 6.12], [2.08, 7.49, 6.14], [2.09, 11.86, 6.24], [6.48, 3.06, 6.15], [-2.3, 7.48, 6.16], [4.28, 12.79, 7.52], [-0.09, 4.0, 7.4], [-0.11, 8.4, 7.44], [-0.08, 12.78, 7.51], [4.3, 3.99, 7.37], [4.31, 8.41, 7.44], [3.42, 10.56, 7.6], [7.8, 1.78, 7.6], [-0.99, 6.13, 7.47], [-0.98, 10.55, 7.6], [3.4, 1.76, 7.51], [3.42, 6.16, 7.39], [-2.37, 12.72, 8.4], [2.05, 3.92, 8.18], [2.06, 8.37, 8.28], [2.07, 12.74, 8.41], [6.45, 3.96, 8.26], [-2.32, 8.34, 8.33], [-3.23, 10.58, 8.47], [1.13, 1.85, 8.44], [1.15, 6.22, 8.25], [1.17, 10.6, 8.43], [5.58, 1.81, 8.35], [5.56, 6.19, 8.25], [3.4, 9.6, 9.7], [7.75, 0.88, 9.86], [-1.01, 5.22, 9.62], [-0.98, 9.62, 9.74], [3.34, 0.89, 9.64], [3.33, 5.26, 9.42], [4.24, 11.78, 10.15], [-0.15, 3.1, 10.22], [-0.16, 7.5, 9.69], [-0.14, 11.9, 9.95], [4.23, 3.15, 9.65], [4.29, 7.47, 9.7], [-3.14, 9.48, 10.54], [1.28, 0.96, 10.56], [1.2, 5.16, 10.19], [1.26, 9.59, 10.52], [5.48, 1.02, 10.49], [5.4, 5.25, 10.32], [-2.28, 11.79, 10.63], [2.19, 3.15, 10.46], [2.17, 7.43, 10.37], [2.01, 11.89, 10.63], [6.33, 3.18, 10.48], [-2.29, 7.27, 10.47], [-2.95, 10.65, 12.71], [2.9, 0.08, 12.52], [-1.53, 8.04, 12.54], [-0.01, 10.61, 12.54], [1.48, 13.15, 12.69], [-0.01, 5.32, 12.58], [1.42, 7.98, 12.63], [2.9, 10.56, 12.56], [-4.39, 13.14, 12.53], [1.41, 2.67, 12.61], [2.93, 5.34, 12.39], [4.38, 8.03, 12.44], [4.39, 2.67, 12.45], [5.89, 5.35, 12.66], [7.3, 2.65, 12.59], [-1.48, 9.75, 13.74], [-0.02, 12.35, 13.72], [-0.05, 7.09, 13.74], [1.44, 9.75, 13.78], [2.93, 12.3, 13.79], [1.46, 4.46, 13.7], [2.92, 7.1, 13.7], [4.36, 9.71, 13.76], [-2.93, 12.39, 13.77], [2.92, 1.82, 13.68], [4.38, 4.44, 13.64], [5.82, 7.14, 13.71], [5.83, 1.81, 13.73], [-1.46, 4.41, 13.72], [-0.02, 1.77, 13.75], [-2.94, 8.84, 14.94], [-1.45, 11.48, 14.96], [-1.49, 6.2, 14.93], [-0.03, 8.86, 14.95], [1.44, 11.45, 14.96], [-0.04, 3.57, 14.95], [1.46, 6.19, 14.92], [2.91, 8.84, 14.94], [4.36, 11.48, 14.99], [1.46, 0.95, 14.94], [2.94, 3.58, 14.86], [4.36, 6.2, 14.88], [4.36, 0.96, 14.94], [5.82, 3.55, 14.9], [7.3, 0.93, 14.96], [-1.48, 7.96, 16.19], [-0.02, 10.58, 16.23], [-0.01, 5.34, 16.16], [1.44, 7.97, 16.19], [2.91, 10.58, 16.22], [1.47, 2.71, 16.16], [2.92, 5.33, 16.14], [4.37, 7.96, 16.18], [-2.93, 10.59, 16.22], [-1.46, 13.21, 16.2], [4.37, 2.69, 16.16], [5.82, 5.33, 16.16], [1.44, 13.21, 16.22], [7.29, 2.69, 16.17], [-4.39, 13.22, 16.2], [5.81, 7.08, 17.43], [-1.47, 9.72, 17.49], [-1.48, 4.47, 17.41], [-0.0, 7.08, 17.42], [1.44, 9.71, 17.48], [0.01, 1.82, 17.41], [1.44, 4.44, 17.36], [2.9, 7.09, 17.42], [4.37, 9.71, 17.47], [-2.93, 12.32, 17.43], [2.91, 1.83, 17.42], [4.39, 4.44, 17.4], [0.0, 12.33, 17.5], [5.83, 1.81, 17.42], [2.9, 12.35, 17.47], [1.33, 6.27, 11.55]], "top_of_the_easiest_route_A": [[3.41, 12.78, 21.88], [-0.92, 4.05, 21.73], [-0.78, 8.61, 21.86], [-0.72, 12.82, 21.89], [3.56, 4.15, 21.72], [3.52, 8.7, 21.86], [2.47, 10.73, 22.03], [6.92, 1.78, 21.87], [-1.69, 6.35, 21.82], [-1.67, 10.73, 22.0], [2.73, 1.84, 21.8], [2.69, 6.47, 21.8], [-3.06, 12.84, 22.18], [1.31, 4.17, 22.2], [1.33, 8.51, 22.61], [1.31, 12.81, 22.71], [5.69, 4.06, 22.4], [-3.04, 8.52, 22.39], [-3.93, 10.73, 22.68], [0.44, 1.92, 22.49], [0.45, 6.37, 22.61], [0.4, 10.7, 22.89], [4.8, 1.92, 22.72], [4.85, 6.37, 22.59], [-1.47, 6.17, 18.58], [-0.01, 8.82, 18.67], [0.01, 3.61, 18.57], [1.44, 6.21, 18.6], [2.9, 8.77, 18.66], [1.45, 1.0, 18.62], [2.92, 3.53, 18.58], [4.36, 6.16, 18.62], [-2.94, 8.82, 18.68], [-1.48, 11.44, 18.7], [4.38, 0.95, 18.68], [5.82, 3.57, 18.63], [1.46, 11.47, 18.73], [7.29, 0.95, 18.64], [-4.36, 11.51, 18.67], [5.84, 5.3, 19.82], [-1.47, 7.9, 19.74], [-1.44, 2.77, 19.66], [-0.02, 5.35, 19.8], [1.44, 7.9, 19.91], [0.0, 0.12, 19.78], [1.45, 2.79, 19.82], [2.9, 5.27, 19.65], [4.34, 7.86, 19.83], [-2.95, 10.54, 19.85], [2.88, 0.1, 19.75], [4.37, 2.69, 19.84], [-0.01, 10.6, 19.94], [1.47, 13.24, 19.92], [2.97, 10.55, 19.71], [3.35, 9.64, 1.01], [7.76, 0.87, 0.94], [-1.04, 5.25, 0.84], [-1.07, 9.61, 0.97], [3.3, 0.83, 0.85], [3.33, 5.25, 0.8], [4.25, 11.86, 1.02], [-0.14, 3.1, 0.87], [-0.16, 7.49, 0.94], [-0.2, 11.88, 1.05], [4.18, 3.12, 0.88], [4.24, 7.51, 0.93], [-3.18, 9.67, 1.77], [1.2, 0.9, 1.69], [1.21, 5.28, 1.67], [1.2, 9.66, 1.86], [5.57, 0.91, 1.77], [5.58, 5.28, 1.66], [-2.31, 11.81, 1.86], [2.07, 3.04, 1.75], [2.09, 7.42, 1.81], [2.08, 11.82, 1.9], [6.47, 3.05, 1.78], [-2.31, 7.43, 1.8], [4.27, 12.75, 3.13], [-0.12, 3.96, 3.03], [-0.14, 8.33, 3.11], [-0.13, 12.74, 3.13], [4.25, 3.97, 3.02], [4.26, 8.34, 3.1], [3.4, 10.5, 3.2], [7.77, 1.74, 3.13], [-1.0, 6.09, 3.09], [-1.01, 10.49, 3.19], [3.37, 1.73, 3.11], [3.39, 6.1, 3.09], [-2.38, 12.68, 3.98], [2.01, 3.91, 3.89], [2.02, 8.29, 3.96], [2.01, 12.68, 4.0], [6.4, 3.91, 3.9], [-2.37, 8.29, 3.95], [-3.24, 10.53, 4.04], [1.15, 1.77, 3.99], [1.14, 6.15, 3.96], [1.14, 10.53, 4.05], [5.52, 1.77, 3.99], [5.52, 6.15, 3.96], [3.33, 9.61, 5.32], [7.72, 0.85, 5.28], [-1.05, 5.23, 5.24], [-1.06, 9.61, 5.32], [3.33, 0.85, 5.28], [3.32, 5.23, 5.22], [4.2, 11.85, 5.37], [-0.18, 3.09, 5.29], [-0.18, 7.46, 5.32], [-0.18, 11.85, 5.37], [4.19, 3.08, 5.27], [4.21, 7.47, 5.31], [-3.19, 9.65, 6.18], [1.17, 0.88, 6.14], [1.18, 5.28, 6.09], [1.19, 9.66, 6.19], [5.57, 0.88, 6.14], [5.58, 5.26, 6.08], [-2.32, 11.78, 6.21], [2.05, 3.03, 6.14], [2.05, 7.43, 6.17], [2.06, 11.8, 6.24], [6.45, 3.02, 6.14], [-2.32, 7.41, 6.18], [4.26, 12.72, 7.5], [-0.14, 3.95, 7.41], [-0.13, 8.32, 7.47], [-0.12, 12.71, 7.5], [4.26, 3.94, 7.38], [4.26, 8.33, 7.47], [3.38, 10.48, 7.62], [7.75, 1.71, 7.55], [-1.01, 6.09, 7.51], [-1.01, 10.45, 7.6], [3.37, 1.71, 7.49], [3.38, 6.1, 7.43], [-2.36, 12.58, 8.3], [1.97, 3.9, 8.23], [2.01, 8.26, 8.34], [2.04, 12.66, 8.4], [6.42, 3.9, 8.26], [-2.35, 8.24, 8.35], [-3.27, 10.48, 8.47], [1.09, 1.79, 8.36], [1.11, 6.16, 8.32], [1.14, 10.51, 8.43], [5.55, 1.75, 8.34], [5.52, 6.12, 8.28], [3.34, 9.48, 9.76], [7.66, 0.84, 9.82], [-1.04, 5.17, 9.66], [-1.02, 9.5, 9.74], [3.26, 0.8, 9.61], [3.3, 5.19, 9.47], [4.17, 11.57, 10.29], [-0.18, 3.06, 10.05], [-0.14, 7.36, 9.96], [-0.18, 11.8, 9.91], [4.22, 3.1, 9.62], [4.22, 7.36, 9.76], [-3.16, 9.38, 10.55], [1.04, 0.56, 10.22], [1.22, 5.14, 10.36], [1.2, 9.54, 10.54], [5.4, 0.95, 10.47], [5.37, 5.15, 10.33], [-2.33, 11.65, 10.56], [2.19, 3.09, 10.4], [2.1, 7.26, 10.51], [1.94, 11.85, 10.61], [6.3, 3.09, 10.48], [-2.35, 7.18, 10.51], [-2.95, 10.66, 12.7], [2.91, 0.1, 12.52], [-1.51, 8.07, 12.53], [-0.02, 10.64, 12.54], [1.48, 13.18, 12.7], [-0.03, 5.43, 12.51], [1.45, 8.04, 12.63], [2.89, 10.57, 12.57], [-4.41, 13.14, 12.55], [1.45, 2.73, 12.68], [2.92, 5.34, 12.42], [4.36, 8.02, 12.46], [4.4, 2.71, 12.47], [5.9, 5.38, 12.65], [7.32, 2.68, 12.58], [-1.48, 9.77, 13.74], [-0.0, 12.37, 13.74], [-0.02, 7.13, 13.69], [1.45, 9.77, 13.78], [2.94, 12.32, 13.77], [1.46, 4.52, 13.68], [2.92, 7.11, 13.69], [4.36, 9.73, 13.76], [-2.92, 12.4, 13.77], [2.95, 1.85, 13.76], [4.39, 4.47, 13.65], [5.83, 7.16, 13.7], [5.85, 1.84, 13.73], [-1.44, 4.44, 13.68], [0.01, 1.79, 13.72], [-2.94, 8.85, 14.94], [-1.44, 11.49, 14.96], [-1.47, 6.22, 14.91], [-0.02, 8.86, 14.94], [1.45, 11.46, 14.97], [-0.02, 3.6, 14.92], [1.46, 6.21, 14.87], [2.92, 8.85, 14.95], [4.37, 11.49, 14.99], [1.46, 0.96, 14.95], [2.94, 3.63, 14.9], [4.36, 6.22, 14.87], [4.38, 0.97, 14.96], [5.84, 3.58, 14.89], [7.32, 0.97, 14.96], [-1.48, 7.97, 16.18], [-0.01, 10.6, 16.23], [-0.01, 5.36, 16.15], [1.44, 7.98, 16.19], [2.91, 10.58, 16.22], [1.47, 2.72, 16.16], [2.92, 5.35, 16.14], [4.37, 7.97, 16.18], [-2.92, 10.59, 16.22], [-1.45, 13.22, 16.21], [4.38, 2.71, 16.16], [5.83, 5.35, 16.15], [1.45, 13.22, 16.22], [7.29, 2.71, 16.16], [-4.38, 13.23, 16.21], [5.82, 7.08, 17.43], [-1.47, 9.73, 17.48], [-1.48, 4.47, 17.4], [-0.0, 7.09, 17.42], [1.44, 9.72, 17.49], [0.01, 1.83, 17.41], [1.44, 4.45, 17.36], [2.91, 7.09, 17.42], [4.37, 9.71, 17.47], [-2.93, 12.33, 17.43], [2.92, 1.83, 17.42], [4.39, 4.45, 17.4], [0.01, 12.33, 17.51], [5.83, 1.82, 17.42], [2.91, 12.36, 17.47], [2.13, 1.42, 11.29]]}, "notes_on_the_results": {"doubts": ["For N as an interstitial, at the interface: in r²SCAN, the cell without the defect is magnetic, which may be an artefact.", "For N as an interstitial, at the interface: the final single point at its lowest form is magnetic, which lowers it by 0.18 eV in r²SCAN, and it wasn't relaxed in that state.", "For N as an interstitial, at the interface: the final single point at its highest point along [100] is magnetic, which lowers it by 0.16 eV in r²SCAN, and it wasn't relaxed in that state.", "For N as an interstitial, at the interface: the final single point at its highest point along [010] is magnetic, which lowers it by 0.17 eV in r²SCAN, and it wasn't relaxed in that state.", "r²SCAN gives CoSi moments here that are probably that functional's error, and which have moved its values at such interfaces by up to about 30%. So the other methods are the better guide."]}, "run_times": ["search for forms and paths on the learned potential PET-MAD (250 atoms): 4,447 s on 16 vCPUs (Intel Xeon).", "r²SCAN relaxations of forms, paths and saddles in the DFT code, 44 runs (250 atoms): 233 to 3,812 s each on 16 vCPUs (AMD EPYC, AMD EPYC 9755, Intel Xeon, Intel Xeon 6975P-C).", "search for forms and paths on the learned potential PET-MAD, 10 runs (129 to 250 atoms): 3 to 1,167 s each on 8 vCPUs (AMD EPYC, Intel Xeon).", "r²SCAN single point, with a search for lower electronic states, in the DFT code, 25 runs (129 to 250 atoms): 44 to 796 s each on one H100.", "PBEsol stresses of the perfect crystal, for its lattice, in the DFT code (8 atoms): 11 s on 16 vCPUs (AMD EPYC).", "PBEsol single point, with a search for lower electronic states, in the DFT code, 9 runs (129 to 250 atoms): 26 to 56 s each on one H100.", "RPBE stresses of the perfect crystal, for its lattice, in the DFT code (8 atoms): 11 s on 16 vCPUs (AMD EPYC).", "RPBE single point, with a search for lower electronic states, in the DFT code, 9 runs (129 to 250 atoms): 25 to 70 s each on one H100.", "r²SCAN single point, with a search for lower electronic states, in the DFT code, 2 runs (128 to 249 atoms): 32 to 287 s each on one H200.", "PBEsol single point, with a search for lower electronic states, in the DFT code, 2 runs (128 to 249 atoms): 23 to 37 s each on one H200.", "RPBE single point, with a search for lower electronic states, in the DFT code, 2 runs (128 to 249 atoms): 22 to 47 s each on one H200.", "r²SCAN relaxations of forms, paths and saddles in the DFT code, 4 runs (129 atoms): 373 to 1,451 s each on 8 vCPUs (AMD EPYC, Intel Xeon)."]}